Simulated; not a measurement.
{"reaction": "TaBr5 + SiCl4 → TaBr4Cl + SiBrCl3", "what": "Exchange of ligands in the gas: Br on Ta changes places with Cl on the Si of SiCl4.", "about": "One reaction of two uncharged molecules in the gas. The first is a precursor for atomic layer or chemical vapour deposition, a fragment of one or the product of its earlier exchanges, and the other a co-reactant, etchant, by-product or radical that it may meet. Such reactions run where doses overlap, and are only analogues of those on a surface. The reaction was listed by rule, so the same pair may react faster in another way, and its molecules may never have been made. Each is taken as a monomer, though some, such as BH3 and many of Al's, dimerise. Formulas show which atoms are joined, and no multiple bonds.", "method": {"program": "PySCF 2.15.1, in Gaussian basis sets with density fitting. Elements beyond Kr have scalar-relativistic core potentials, and lighter ones no relativity.", "search": "The learned potential OrbMol-v2 searched each molecule's shapes, conformers and spins. It sought the path from random guesses with the bonds half made, and by drawing the free molecules together, and followed each saddle down on both sides. Isomers of one complex are taken to interconvert freely.", "structures": "The lowest few forms of each molecule and the lowest path's saddles were relaxed in ωB97X-D3(BJ), in def2-TZVP with def2-SVP on C and H. So were that path's intermediates, and the reactants' complex and the deepest one where the potential binds them by over 34 kJ/mol, in one whole spin. That functional also gave the harmonic vibrations (by finite differences), the dipoles, the Mayer bond orders and the Hirshfeld charges, whose free atoms are spherical, spin-restricted Hartree–Fock ones.", "energies": "Single points on those structures in def2-TZVPD, with no counterpoise correction. ωB97M-V is the main method, and each molecule has the spin that is lowest in it. Open shells are unrestricted, and so is a singlet saddle, pair's complex or molecule with a partly filled d shell, where ωB97X-D3(BJ) finds that lower. Those states were tested for stability only in that functional, from which the others start. The d⁰ molecules of Cr, Ru and Os were tested too, unless a doubt says otherwise, but are taken as open shells only where all four functionals prefer that by 8 kJ/mol or more, since exact exchange favours it. Other singlet molecules are restricted and untested. r²SCAN has no exact exchange, and usually puts barriers too low. Spin–orbit coupling is left out, but for the levels of free O, OH and halogen atoms, which are from separate first-order PBE0 runs in our DFT code.", "CCSD(T)": "On restricted Hartree–Fock orbitals with a frozen core, in def2-TZVPP, plus MP2's change on going to def2-QZVPP. It isn't extrapolated to a complete basis. Transition metals' outer s and p shells, and the d shells of Ga to Br and In to I, are correlated in these valence bases with no counterpoise correction, which overbinds their saddles and complexes (by up to 26 kJ/mol, or 39%, in a few tests in MP2).", "thermal_terms": "Ideal gases at 1 bar, of rigid rotors with unscaled harmonic vibrations, each in one conformer. The entropy of modes under about 100 cm⁻¹ is damped by Grimme's formula. All the methods share these terms.", "rates": "Transition-state theory from the free reactants over each saddle, with Eckart's tunnelling. That is in series with their meeting, as hard spheres 5 Å across, and with the products' parting, by detailed balance with such a meeting (or for a single product, with its falling apart at kT/h). They're forward rates, in the limit of high pressure, with any complex in a steady state. An error of 10 kJ/mol changes one eightfold at 300 °C. The shared entropies' error can be tenfold too, and isn't in the spread."}, "known_errors": ["Against measurements on small molecules, ωB97M-V missed three of our five marks. Its reaction enthalpies are off by 7 kJ/mol on average (8%) in 27 cases with no transition metal, which passed, and by 20 (24%) in 14 with one, which missed. Its 16 rates of abstraction are off threefold on average, which passed. Its 12 other rates are off twentyfold, and their changes between like cases by 106%, which missed. The worst are its only two of transition metals: Ti(NMe2)4 with NH3 is ten million times too slow, for no known reason, and Fe(CO)4 with H2, which changes spin, 20,000 times too fast. Its 20 activation energies are off by 7 kJ/mol (42%), which missed. In that order CCSD(T), which lacks that Ti case, is off by 6%, 16%, elevenfold, eightfold and 21%. Four more cases have no calculated rate. Nearly all the rates are of silanes and germanes, and none is of Mo, W, Ru, Rh or Ir, nor of an exchange between centres, a silylation, an addition to an oxo or a transfer of O.", "In 47 random cases with a rate, most of them small, a separate search from other random starts gave one over ten times higher in 1 (2%), by 300,000 times, and over ten times lower in 2.", "DFT refines only the potential's lowest saddle for a stage, unless that fails. "], "molecules": {"TaBr5": {"spin": "singlet", "reacting_bonds": ["Ta–Br 2.46 Å, order 1.15"], "charges_e": ["Ta +0.48"], "dipole_D": 0.01, "symmetry_number": 6}, "SiCl4": {"spin": "singlet", "reacting_bonds": ["Si–Cl 2.02 Å, order 1.25"], "charges_e": ["Si +0.34"], "dipole_D": 0.01, "symmetry_number": 12}, "TaBr4Cl": {"spin": "singlet", "reacting_bonds": ["Ta–Cl 2.31 Å, order 1.17"], "charges_e": ["Ta +0.50"], "dipole_D": 0.05, "symmetry_number": 3}, "SiBrCl3": {"spin": "singlet", "reacting_bonds": ["Si–Br 2.18 Å, order 1.25"], "charges_e": ["Si +0.32"], "dipole_D": 0.09, "symmetry_number": 3}}, "reaction_enthalpy_at_298_K_kJ_mol": {"ωB97M-V": 2.9, "PW6B95-D3(BJ)": 5.1, "PBE0-D3(BJ)": 4.0, "r²SCAN-D4": 3.4, "CCSD(T)": 5.8, "range": "2.9 kJ/mol, of values near zero", "signs": "agree"}, "of_which_zero_point_kJ_mol": -0.2, "reaction_entropy_at_298_K_J_mol_K": 19.5, "ωB97M-V_reaction_free_energy_at_1_bar_kJ_mol": {"100 °C": -4.5, "200 °C": -6.5, "300 °C": -8.7, "400 °C": -10.8}, "paths": [{"whole_spin": "singlet", "tries": 192, "path": "The lowest found. A lower one may exist.", "stages": [{"saddle_between": "the reactants' complex and the products' complex, by descents in DFT", "imaginary_mode_cm-1": "71i", "enthalpy_over_the_free_reactants_at_298_K_kJ_mol": {"ωB97M-V": 90.4, "PW6B95-D3(BJ)": 80.5, "PBE0-D3(BJ)": 83.4, "r²SCAN-D4": 95.5, "range": "15.0 kJ/mol, 17% of their mean size", "signs": "agree"}, "of_which_zero_point_kJ_mol": 1.6, "entropy_at_298_K_J_mol_K": -176.3, "parting": ["Ta–Br 2.65 Å, order 0.62", "Si–Cl 2.30 Å, order 0.71"], "forming": ["Ta–Cl 2.54 Å, order 0.58", "Si–Br 2.47 Å, order 0.71"], "charge_on_the_first_reactants_atoms_e": 0.06, "structure_Å": "Ta 0.00 0.00 0.00; Br -0.86 -1.03 2.06; Br 0.56 0.71 -2.27; Br -0.48 2.23 0.75; Br -2.47 -0.30 -0.91; Br 2.29 -0.43 0.59; Cl -1.89 -4.51 -2.02; Si -2.18 -2.47 -2.07; Cl -4.24 -2.55 -2.05; Cl -1.59 -1.78 -3.88; Cl -0.16 -2.34 -0.97"}]}], "rates": {"°C": [100, 200, 300, 400], "log10_rate_constant_cm3_per_molecule_and_s": {"ωB97M-V": [-28.4, -25.6, -23.8, -22.5], "PW6B95-D3(BJ)": [-27.0, -24.5, -22.9, -21.7], "PBE0-D3(BJ)": [-27.4, -24.8, -23.1, -21.9], "r²SCAN-D4": [-29.1, -26.2, -24.2, -22.9], "range": [2.1, 1.7, 1.3, 1.2]}, "ωB97M-V_log10_chance_per_collision": [-18.7, -15.9, -14.1, -12.9], "ωB97M-V_limited_at_300_°C_by": "a saddle", "ωB97M-V_tunnelling_factor_at_the_highest_saddle": [1.0, 1.0, 1.0, 1.0]}, "run_times": ["search over shapes, conformers and spins, with the learned potential OrbMol-v2, 4 runs (5 to 6 atoms): 10 to 25 s each on 4 vCPUs (AMD EPYC, Intel Xeon).", "ωB97X-D3(BJ) relaxations and vibrations, and single points in four functionals, in PySCF, 4 runs (5 to 6 atoms): 105 to 1,615 s each on 8 vCPUs (AMD EPYC).", "search for a reaction's path, with the learned potential OrbMol-v2, 2 runs (11 atoms): 340 to 350 s each on 16 vCPUs (AMD EPYC).", "ωB97X-D3(BJ) saddle search and vibrations, and single points in four functionals, in PySCF (11 atoms): 10,538 s on 32 vCPUs (AMD EPYC).", "CCSD(T) in a triple-zeta basis, and MP2 in that and a quadruple-zeta one, in PySCF (6 atoms): 2,667 s on 32 vCPUs (AMD EPYC).", "CCSD(T) in a triple-zeta basis, and MP2 in that and a quadruple-zeta one, in PySCF, 2 runs (5 atoms): 164 to 267 s each on 8 vCPUs (AMD EPYC).", "CCSD(T) in a triple-zeta basis, and MP2 in that and a quadruple-zeta one, in PySCF (6 atoms): 2,182 s on 16 vCPUs (AMD EPYC)."]}